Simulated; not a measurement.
{"formula": "Sr2Ti4O9F2", "space_group": "C2/m", "property": "elastic stiffness", "method": {"name": "r²SCAN, from the stresses under strains of about 1% with the atoms relaxed, at 0 K", "program": "dft", "known_error": "In our tests of r²SCAN on semiconductors and insulators without moments, the bulk modulus was typically 6% from the measured one (167 crystals), and the shear modulus 4%, mostly too high (57)."}, "notes": ["The constants are the independent ones, in Voigt's notation, with x along a and y in the plane of a and b.", "The first three moduli are a polycrystal's, as Hill's means of Reuss's and Voigt's bounds, and they give the sound speeds and the Debye temperature. The hydrostatic bulk modulus is a single crystal's, in the limit of zero pressure. The minimum conductivity is Cahill's estimate of what vibrations alone would carry in the same solid fully disordered, at high temperature, and isn't the crystal's.", "An elastically stable crystal can still have unstable vibrations.", "The remaining notes are on the crystal's structure and ground state.", "In a wide-gap oxide of Ti, V, Nb, Ta, Mo or W, the gap in r²SCAN is typically 0 to 15% below the measured edge of absorption, by our tests."], "structure": {"cell": {"a": 14.772, "b": 3.815, "c": 10.285, "beta": 133.86}, "sites": [["Sr", "4i", 0.4175, 0, 0.1476], ["Ti", "4i", 0.1168, 0, 0.544], ["Ti", "4i", 0.1624, 0, 0.2296], ["O", "2a", 0, 0, 0], ["O", "4i", 0.0639, 0, 0.6643], ["O", "4i", 0.1117, 0, 0.3421], ["O", "4i", 0.3042, 0, 0.7608], ["O", "4i", 0.3529, 0, 0.4364], ["F", "4i", 0.2084, 0, 0.0576]], "relaxed_in": "r²SCAN", "starting_structure": "a guess, made by putting other elements into another crystal's structure, and relaxing or resizing it with learned potentials"}, "values": {"bulk_modulus_GPa": 132, "shear_modulus_GPa": 61.2, "young_modulus_GPa": 159, "poisson_ratio": 0.3, "elastically_stable": true, "elastic_constants_GPa": {"C11": 201, "C12": 104, "C13": 80.7, "C22": 296, "C23": 110, "C33": 163, "C44": 87.0, "C55": 47.2, "C66": 64.3, "C15": 21.4, "C25": 11.7, "C35": 4.5, "C46": 5.4}, "density_g_per_cm3": 4.36, "hydrostatic_bulk_modulus_GPa": 125, "bulk_modulus_bounds_GPa": [125, 139], "shear_modulus_bounds_GPa": [58.4, 64.1], "universal_anisotropy_index": 0.61, "bulk_over_shear_modulus": 2.15, "young_moduli_along_x_y_z_GPa": [144, 206, 111], "linear_compressibilities_along_x_y_z_per_TPa": [3.11, 0.85, 4.06], "longitudinal_sound_speed_km_per_s": 7.0, "transverse_sound_speed_km_per_s": 3.75, "mean_sound_speed_km_per_s": 4.18, "debye_temperature_K": 540, "minimum_lattice_thermal_conductivity_W_per_m_K": 1.5}, "ground_state": {"method": "r²SCAN", "program": "dft", "energy_above_hull_meV_per_atom": 2, "magnetic_order": "none"}, "run_times": {"this_property": ["r²SCAN relaxation in a fixed cell for the elastic constants, 9 runs (17 atoms, 81 k-points): from 11 s to 21 s (both of those: 6 steps) on 16 vCPUs (AMD EPYC), summing to 2.4 min."]}}